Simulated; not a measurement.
{"material": "I4/mcm V₅Si₃(100) on Pm-3m Ca₃SnO(100)", "family": "metals on semiconductors and insulators", "design": {"substrate": "Ca3SnO", "film": "V5Si3", "fit": 1}, "method": "One abrupt interface between two stoichiometric slabs in vacuum, at 0 K, with the film strained to the substrate. Indices are on the axes of each space group's standard setting. Each crystal was relaxed beforehand in r²SCAN+rVV10 in VASP. The learned potential PET-MAD ranked its faces and endings, and with D3 chose the arrangement, and but for magnetic metals and some other magnets set the film's thinning and inner displacements and each slab's far face, which DFT holds as they are. r²SCAN+rVV10 in our DFT code (PAW, 480 eV, dipole correction) relaxed up to 6 Å on each side of the interface, and the same atoms of each slab alone, for up to three pairs of endings. The values are those of the pair with the highest work of separation less the cost of its two cuts, which is the potential's less what the bare slabs gain in DFT. Band edges are those of the unstrained bulk crystals in HSE06, plus any spin–orbit shift from r²SCAN in VASP, lined up by the atoms' potentials in each slab's middle, and followed to the interface along any field there.", "check_against_measurements": {"summary": "The barriers were compared with published measurements on 249 pairs, whatever face was measured and with a pair's two barriers related by its measured gap, and were 0.45 eV off for electrons and 0.53 for holes (root mean square), with the largest misses on wide gaps. Their differences between two substrates under one metal beat predicting none, though for electrons only narrowly without the gaps of over 5 eV, but those between two metals on one substrate didn't: they were 0.44 eV off against 0.38, though 70% of those measured at 0.2 eV or more had the right sign. The works were compared with those of 62 pairs, mostly from liquid drops on ceramics or glass and then raised by 28% (the median by which the solid metals' calculated surface energies exceed their liquids' measured surface tensions), and were 0.76 J/m² too high on average, most of all on nitrides, SiC and diamond, and their differences were worse than predicting none (1.04 against 0.54 J/m²). The dipole is unchecked. Where two metals' barriers were calculated to differ by 0.65 eV or more, the measured difference was typically a third of that, so a ranking of metals is the calculation's, and may not hold in real contacts. The 25 electron barriers that were calculated at 0.6 eV or less, with 1.5 eV or more for holes, were 0.5 eV too low on average. About a fifth of the library was added after this comparison: most of its magnets, ordered alloys and semimetals, every crystal of over 24 atoms, and those with Pr, Nd or a noble gas. Eleven electron barriers with those metals, seven of them Cr's, were then 0.77 eV off, or 0.43 without Cr on BN, which was 2.2 eV too low. Three more were stopped unfinished.", "properties": {"electron barrier": {"bar": "missed, with an error in a change of substrate of 0.63 eV, against a bar of 0.40 and 1.31 for predicting no change", "least_change_taken_as_resolved": "0.65 eV"}, "hole barrier": {"bar": "missed, with an error in a change of substrate of 0.80 eV, against a bar of 0.40 and 1.71 for predicting no change", "least_change_taken_as_resolved": "0.8 eV"}}, "failed": {"a barrier's change between two metals on one substrate": "an error of 0.44 eV, against a bar of 0.40 and 0.38 for predicting no change", "work of separation": "an error in a change of 1.04 J/m², against a bar of 0.45 and 0.54 for predicting no change"}}, "known_limit": "Against measurements of liquid metals on crystals with a gap, this method's works of separation did worse than predicting no change. They are those of ideal, clean faces, and can be many times the measured ones, above all on diamond, SiC and nitrides.", "warnings": ["Nothing tests how far the two crystals would react in time, or whether this interface could be grown. Other faces, endings or oxygen contents can give very different values."], "caution": "Some of these results are doubtful; see the notes after them.", "substrate": {"formula": "Ca3SnO", "space_group": "Pm-3m", "lattice_lengths_A": [4.809, 4.809, 4.809], "face": "(100)", "cells_in_the_ending": 2, "outer_planes_before_relaxing": "Ca₂O, Ca₂Sn₂ at 2.4 Å", "on_the_relaxed_bare_face": "each element's outermost atom lies at a depth of 0.0 Å for O, 0.0 Å for Ca and 2.1 Å for Sn", "hse06_gap_eV": 0.24, "r2scan_rvv10_gap_without_spin_orbit_coupling_eV": 0.12, "spin_orbit_coupling_included": true, "bare_ionisation_energy_eV": 1.56, "bare_electron_affinity_eV": 1.32}, "film": {"formula": "V5Si3", "space_group": "I4/mcm", "lattice_lengths_A": [9.34, 9.34, 4.69], "face": "(100)", "cells_in_the_ending": 1, "outer_planes_before_relaxing": "V₂, Si₂ at 1.0 Å, V₂ at 1.9 Å, V₂Si₂ at 2.6 Å", "on_the_relaxed_bare_face": "each element's outermost atom lies at a depth of 0.0 Å for V and 0.7 Å for Si", "note": "The lattice lengths are the unstrained crystal's, and the bare levels the strained film's.", "bare_work_function_eV": 3.68}, "fit": "1 cell of V₅Si₃(100) on 2 of Ca₃SnO(100), with [001] along [001], in 46.2 Å² and 98 atoms; the film is strained by +3.0% and +2.5% in the plane and −1.1% along its normal", "values": {"electron_barrier_eV": 0.28, "hole_barrier_eV": -0.04, "work_of_separation_J_per_m2": 2.37, "shortest_distance_across_A": 2.1, "interface_dipole_eV": 2.08}, "standard_errors": {}, "definitions": {"electron_barrier_eV": "The substrate's conduction edge less the Fermi level.", "hole_barrier_eV": "The Fermi level less the substrate's valence edge.", "work_of_separation_J_per_m2": "The energy to part the interface into two relaxed slabs, with the film still strained.", "shortest_distance_across_A": "The shortest distance between an atom of the substrate and one of the film.", "interface_dipole_eV": "How far joining raises the film's levels against the substrate's, from where a common vacuum level puts them."}, "search": ["the learned potential PET-MAD, with D3's dispersion, relaxed 30 placings of 3 pairs of endings, and has a work of separation of 2.47 J/m² for this one", "Ca₃SnO(100) is made neutral by a partly filled outer plane, and ends, before relaxing and in 2 cells of its face, in Ca₂O, Ca₂Sn₂ at 2.4 Å", "V₅Si₃ ends, before relaxing and in one cell of its face, in V₂, Si₂ at 1.0 Å, V₂ at 1.9 Å, V₂Si₂ at 2.6 Å"], "other_endings": ["in the same DFT with V₅Si₃ ending in Si₂, V₂ at 0.9 Å, V₂Si₂ at 1.6 Å, V₂ at 2.2 Å, which ranks 0.70 J/m² behind: electron barrier 0.74 eV, hole barrier −0.50 eV, dipole +2.78 eV and work of separation 1.83 J/m², with a bare work function of 4.85 eV for V₅Si₃ and V–O nearest across (its joined cell's furthest atom, of Ca, moved 0.73 Å; less sure, for charge in r²SCAN's own bands and a negative barrier)", "in the same DFT with V₅Si₃ ending in V₂, V₂ at 0.5 Å, Si₂ at 1.0 Å, V₂ at 1.9 Å, which ranks 0.80 J/m² behind: electron barrier 0.56 eV, hole barrier −0.32 eV, dipole +1.85 eV and work of separation 1.69 J/m², with a bare work function of 3.73 eV for V₅Si₃ and V–O nearest across (its joined cell's furthest atom, of Ca, moved 0.48 Å; less sure, for charge in r²SCAN's own bands and a negative barrier)"], "bonding": "shortest distance across 2.10 Å (V–O, the film's atom first); contacts within 1.17 times their covalent radii and 0.7 Å of both atoms' shortest: V–O 4.3 per nm² at 2.10–2.18 Å, Si–Ca 15.1 per nm² at 2.60–3.21 Å, V–Sn 2.2 per nm² at 2.93 Å, V–Ca 8.6 per nm² at 3.44–3.46 Å", "structure": {"cell_A": [[0.0, 4.809, 0.0], [-9.618, 0.0, 0.0], [0.0, 0.0, 51.2]], "symbols": "Ca Ca O Ca Sn Ca Sn Ca Ca O Ca Ca O Ca Sn Ca Sn Ca Ca O Ca Ca O Ca Sn Ca Sn Ca Ca O Ca Ca O Ca Sn Ca Sn Ca Ca O Ca Ca O Ca Sn Ca Sn Ca Ca O V V Si Si V V V V Si Si V V Si Si V V V V Si Si V V V V Si Si V V Si Si V V V V Si Si V V V V Si Si V V Si Si V V", "substrate_atoms": 50, "positions_from_the_learned_potential_A": [[-0.24, 2.4, 6.77], [-2.87, 4.8, 6.74], [-2.35, 2.41, 6.72], [-2.69, 2.4, 9.01], [-0.01, 0.0, 8.85], [-6.95, 2.4, 8.95], [-4.83, 4.81, 9.19], [-0.01, 2.41, 11.29], [-2.39, 0.0, 11.41], [-2.39, 2.4, 11.44], [-4.81, 2.41, 11.5], [-7.23, 0.0, 11.37], [-7.23, 2.4, 11.36], [-2.4, 2.4, 13.8], [0.0, 0.0, 13.8], [-7.21, 2.4, 13.8], [-4.81, 0.0, 13.8], [0.0, 2.4, 16.2], [-2.4, 0.0, 16.2], [-2.4, 2.4, 16.2], [-4.81, 2.4, 16.2], [-7.21, 0.0, 16.2], [-7.21, 2.4, 16.2], [-2.4, 2.4, 18.61], [0.0, 0.0, 18.61], [-7.21, 2.4, 18.61], [-4.81, 0.0, 18.61], [0.0, 2.4, 21.01], [-2.4, 0.0, 21.01], [-2.4, 2.4, 21.01], [-4.81, 2.4, 21.01], [-7.21, 0.0, 21.01], [-7.21, 2.4, 21.01], [-2.4, 2.4, 23.42], [0.0, 0.0, 23.42], [-7.21, 2.4, 23.42], [-4.81, 0.0, 23.42], [-0.02, 2.41, 25.76], [-2.41, 0.0, 25.84], [-2.37, 2.41, 25.85], [-4.78, 2.41, 25.85], [-7.21, 0.0, 25.78], [-7.25, 2.4, 25.78], [-2.28, 2.4, 28.32], [-9.61, 0.0, 28.31], [-7.34, 2.41, 28.12], [-4.77, 0.0, 28.09], [-4.91, 2.41, 30.45], [-6.9, 0.0, 30.41], [-7.35, 2.4, 30.35], [-1.63, 2.41, 44.47], [-0.13, 0.01, 44.48], [-2.56, 0.0, 43.86], [-8.82, 2.4, 43.86], [-7.95, 4.81, 42.98], [-3.42, 2.4, 42.98], [-0.88, 3.6, 42.29], [-0.88, 1.2, 42.29], [-5.69, 3.61, 42.48], [-5.69, 1.2, 42.47], [-3.57, 0.0, 41.59], [-7.8, 2.4, 41.59], [-8.91, 4.81, 40.76], [-2.47, 2.4, 40.76], [-6.39, 4.81, 40.3], [-4.99, 2.41, 40.29], [-0.14, 2.4, 39.76], [-1.62, 4.81, 39.76], [-7.26, 2.4, 39.22], [-4.11, 4.8, 39.22], [-3.03, 2.4, 38.39], [-8.35, 0.0, 38.39], [-5.69, 1.2, 37.7], [-5.69, 3.6, 37.7], [-0.88, 1.2, 37.7], [-0.88, 3.6, 37.71], [-8.35, 2.4, 37.02], [-3.03, 4.8, 37.02], [-4.1, 2.4, 36.17], [-7.27, 4.81, 36.19], [-1.61, 2.4, 35.64], [-0.15, 4.81, 35.64], [-4.99, 4.81, 35.14], [-6.39, 2.4, 35.15], [-2.5, 4.81, 34.66], [-8.89, 2.41, 34.63], [-7.82, 4.81, 33.8], [-3.52, 2.41, 33.76], [-0.95, 3.57, 33.19], [-0.95, 1.23, 33.2], [-5.66, 3.62, 33.02], [-5.66, 1.19, 33.02], [-3.43, 4.81, 32.41], [-7.86, 2.4, 32.33], [-9.13, 0.0, 31.76], [-2.29, 2.4, 31.47], [-9.5, 2.41, 30.62], [-1.67, 4.81, 30.7]], "relaxed_positions_A": [[-0.24, 2.4, 6.77], [-2.87, 4.8, 6.74], [-2.35, 2.41, 6.72], [-2.69, 2.4, 9.01], [-0.01, 0.0, 8.85], [-6.95, 2.4, 8.95], [-4.83, 4.81, 9.19], [-0.01, 2.41, 11.29], [-2.39, 0.0, 11.41], [-2.39, 2.4, 11.44], [-4.81, 2.41, 11.5], [-7.23, 0.0, 11.37], [-7.23, 2.4, 11.36], [-2.4, 2.4, 13.8], [0.0, 0.0, 13.8], [-7.21, 2.4, 13.8], [-4.81, 0.0, 13.8], [0.0, 2.4, 16.2], [-2.4, 0.0, 16.2], [-2.4, 2.4, 16.2], [-4.81, 2.4, 16.2], [-7.21, 0.0, 16.2], [-7.21, 2.4, 16.2], [-2.4, 2.4, 18.61], [0.0, 0.0, 18.61], [-7.21, 2.4, 18.61], [-4.81, 0.0, 18.61], [0.0, 2.4, 21.01], [-2.4, 0.0, 21.01], [-2.4, 2.4, 21.01], [-4.81, 2.4, 21.01], [-7.21, 0.0, 21.01], [-7.21, 2.4, 21.01], [-2.4, 2.4, 23.42], [0.0, 0.0, 23.42], [-7.21, 2.4, 23.42], [-4.81, 0.0, 23.42], [-0.02, 2.4, 25.75], [-2.4, -0.0, 25.84], [-2.37, 2.4, 25.82], [-4.77, 2.4, 25.86], [-7.2, 0.0, 25.78], [-7.23, 2.4, 25.78], [-2.27, 2.4, 28.32], [-9.62, -0.0, 28.26], [-7.33, 2.4, 28.12], [-4.71, -0.0, 28.17], [-4.94, 2.4, 30.45], [-6.94, 0.0, 30.39], [-7.4, 2.4, 30.34], [-1.64, 2.41, 44.52], [-0.15, 0.01, 44.52], [-2.58, 0.0, 43.91], [-8.83, 2.41, 43.9], [-7.97, 4.81, 43.02], [-3.44, 2.41, 43.03], [-0.9, 3.61, 42.33], [-0.89, 1.2, 42.33], [-5.7, 3.61, 42.52], [-5.7, 1.2, 42.51], [-3.59, 0.0, 41.64], [-7.82, 2.41, 41.64], [-8.93, 4.81, 40.8], [-2.48, 2.4, 40.8], [-6.4, 4.81, 40.34], [-5.01, 2.41, 40.34], [-0.15, 2.4, 39.8], [-1.64, 4.81, 39.8], [-7.28, 2.4, 39.26], [-4.13, 4.81, 39.26], [-3.04, 2.4, 38.43], [-8.37, 0.0, 38.43], [-5.7, 1.2, 37.75], [-5.7, 3.61, 37.75], [-0.89, 1.2, 37.75], [-0.89, 3.61, 37.75], [-8.37, 2.41, 37.06], [-3.04, 4.81, 37.06], [-4.12, 2.4, 36.21], [-7.29, 4.81, 36.23], [-1.62, 2.4, 35.67], [-0.18, 4.81, 35.67], [-5.02, 4.81, 35.16], [-6.41, 2.4, 35.17], [-2.54, 4.81, 34.7], [-8.9, 2.4, 34.66], [-7.82, 4.81, 33.84], [-3.53, 2.4, 33.8], [-0.96, 3.59, 33.25], [-0.96, 1.22, 33.25], [-5.67, 3.62, 33.02], [-5.67, 1.19, 33.02], [-3.44, 4.81, 32.4], [-7.89, 2.4, 32.37], [-9.12, -0.0, 31.82], [-2.31, 2.4, 31.53], [-9.55, 2.41, 30.64], [-1.61, 4.81, 30.71]], "largest_force_eV_per_A": 0.028}, "notes_on_the_results": {"warnings": ["The slab of Ca₃SnO carries a field, by which its levels are put 0.13 eV lower at the interface than in its middle. The values are less sure for that.", "Ca₃SnO's bare levels, and so the dipole, are those of its partly filled plane, and may be far from a real surface's. So may the line-up, where the crystals hardly bond.", "r²SCAN all but closes Ca₃SnO's gap, so its edges are less sure.", "A negative barrier's size isn't reliable, since the edges were corrected after the charge had settled, and the k-mesh misses the band's extremum. It means that there is little or no barrier, and that the other is about the gap."]}, "run_times": ["structure search with the learned potential PET-MAD and D3 (98 atoms): 269 s on 16 vCPUs (AMD EPYC).", "r²SCAN+rVV10 potentials and edges of a bulk crystal in our DFT code (5 atoms): 4 s on 16 vCPUs (AMD EPYC).", "HSE06 band edges of a bulk crystal in our DFT code (5 atoms): 8 s on 16 vCPUs (AMD EPYC).", "r²SCAN+rVV10 relaxation of a slab in our DFT code, 7 runs (48 to 98 atoms): 64 to 764 s each on 16 vCPUs (Intel Xeon).", "r²SCAN+rVV10 single point of a slab in our DFT code, 7 runs (48 to 98 atoms): 62 to 434 s each on 16 vCPUs (Intel Xeon)."]}